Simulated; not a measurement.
{"material": "P4/nmm BiOF(001) on R-3 BaSnF₆(10-10)", "family": "junctions of semiconductors and insulators", "design": {"substrate": "BaSnF6", "film": "BiOF", "fit": 1}, "method": "One abrupt interface between two stoichiometric slabs in vacuum, at 0 K, with the film strained to the substrate. Indices are on the axes of each space group's standard setting. Each crystal was relaxed beforehand in r²SCAN+rVV10 in VASP. The learned potential PET-MAD ranked its faces and endings, and with D3 chose the arrangement, and but for magnetic metals and some other magnets set the film's thinning and inner displacements and each slab's far face, which DFT holds as they are. r²SCAN+rVV10 in our DFT code (PAW, 480 eV, dipole correction) relaxed up to 6 Å on each side of the interface, and the same atoms of each slab alone, for up to three pairs of endings. The values are those of the pair with the highest work of separation less the cost of its two cuts, which is the potential's less what the bare slabs gain in DFT. Band edges are those of the unstrained bulk crystals in HSE06, plus any spin–orbit shift, lined up by the atoms' potentials in each slab's middle, and followed to the interface along any field there. The spin–orbit shifts of BiOF are HSE06's own, on that build. They're how far the whole zone's edges move, against the mean potential, when the coupling is turned on. The spin–orbit shifts of BaSnF₆ are from r²SCAN in VASP.", "check_against_measurements": {"summary": "The valence offsets were compared with published measurements on 103 pairs, whatever face was measured, and the conduction offsets on 40, many of them derived from measured gaps. They were 0.91 and 0.93 eV off (root mean square). Half of the valence offsets were within 0.38 eV, but 19 missed by over 1 eV, and the worst by 3.9 eV. Sorted afterwards, those with a face that is said to be made neutral by a partly filled plane, or with a warning of a field, did no better than predicting no change, and those with a gap of over 6 eV were about 1.2 eV off. The work and the dipole are unchecked. About a fifth of the library was added after this comparison: most of its magnets, ordered alloys and semimetals, every crystal of over 24 atoms, and those with Pr, Nd or a noble gas.", "properties": {"valence offset": {"bar": "missed, with a mean error in a change of 0.92 eV, against a bar of 0.35 and 1.76 for predicting no change", "least_change_taken_as_resolved": "0.95 eV"}, "conduction offset": {"bar": "missed, with a mean error in a change of 0.70 eV, against a bar of 0.35 and 1.42 for predicting no change", "least_change_taken_as_resolved": "0.95 eV"}}}, "warnings": ["Nothing tests how far the two crystals would react in time, or whether this interface could be grown. Other faces, endings or oxygen contents can give very different values."], "caution": "Some of these results are doubtful; see the notes after them.", "substrate": {"formula": "BaSnF6", "space_group": "R-3", "lattice_lengths_A": [7.32, 7.32, 7.318], "face": "(10-10)", "cells_in_the_ending": 1, "outer_planes_before_relaxing": "F, F at 0.4 Å, F at 1.1 Å, BaSn at 1.5 Å (the cut goes through a plane of F₂, and leaves it partly filled, with F)", "on_the_relaxed_bare_face": "each element's outermost atom lies at a depth of 0.0 Å for F, 1.4 Å for Sn and 1.6 Å for Ba", "hse06_gap_eV": 7.75, "r2scan_rvv10_gap_without_spin_orbit_coupling_eV": 6.27, "spin_orbit_coupling_included": true, "bare_ionisation_energy_eV": 11.16, "bare_electron_affinity_eV": 3.41}, "film": {"formula": "BiOF", "space_group": "P4/nmm", "lattice_lengths_A": [3.729, 3.729, 6.179], "face": "(001)", "cells_in_the_ending": 1, "outer_planes_before_relaxing": "F, Bi at 0.8 Å, O₂ at 2.1 Å", "on_the_relaxed_bare_face": "each element's outermost atom lies at a depth of 0.0 Å for F, 0.8 Å for Bi and 2.1 Å for O", "note": "The lattice lengths are the unstrained crystal's, and the bare levels the strained film's.", "hse06_gap_eV": 4.09, "r2scan_rvv10_gap_without_spin_orbit_coupling_eV": 3.78, "spin_orbit_coupling_included": true, "bare_ionisation_energy_eV": 7.52, "bare_electron_affinity_eV": 3.44}, "fit": "4 cells of BiOF(001) on 1 of BaSnF₆(10-10), with [010] along [0001], in 53.6 Å² and 144 atoms; the film is strained by −1.8% and −1.9% in the plane and +2.4% along its normal", "values": {"valence_offset_eV": 3.34, "conduction_offset_eV": -0.32, "work_of_separation_J_per_m2": 0.37, "shortest_distance_across_A": 2.5, "interface_dipole_eV": -0.3, "alignment": "straddling (type I), with the lower conduction edge in BiOF and the higher valence edge in BiOF"}, "standard_errors": {}, "definitions": {"valence_offset_eV": "The film's valence edge less the substrate's.", "conduction_offset_eV": "The film's conduction edge less the substrate's.", "work_of_separation_J_per_m2": "The energy to part the interface into two relaxed slabs, with the film still strained.", "shortest_distance_across_A": "The shortest distance between an atom of the substrate and one of the film.", "interface_dipole_eV": "How far joining raises the film's levels against the substrate's, from where a common vacuum level puts them."}, "search": ["the learned potential PET-MAD, with D3's dispersion, relaxed 32 placings, and has a work of separation of 0.46 J/m² for this one", "BaSnF₆ ends, before relaxing and in one cell of its face, in F, F at 0.4 Å, F at 1.1 Å, BaSn at 1.5 Å (the cut goes through a plane of F₂, and leaves it partly filled, with F)", "BiOF ends, before relaxing and in one cell of its face, in F, Bi at 0.8 Å, O₂ at 2.1 Å"], "other_endings": [], "bonding": "shortest distance across 2.50 Å (F–F, the film's atom first); contacts within 1.17 times their covalent radii and 0.7 Å of both atoms' shortest: F–Ba 1.9 per nm² at 2.73 Å", "structure": {"cell_A": [[7.318, 0.0, 0.0], [0.0, 7.32, 0.0], [0.0, 0.0, 51.84]], "symbols": "F F F Ba Sn F F F F F F Ba Sn F F F F F F Ba Sn F F F F F F Ba Sn F F F F F F Ba Sn F F F F F F Ba Sn F F F F F F Ba Sn F F F F F F Ba Sn F F F F F F Ba Sn F F F F Bi O O Bi F F Bi O O Bi F F Bi O O Bi F F Bi O O Bi F F Bi O O Bi F F Bi O O Bi F F Bi O O Bi F F Bi O O Bi F F Bi O O Bi F F Bi O O Bi F F Bi O O Bi F F Bi O O Bi F", "substrate_atoms": 72, "positions_from_the_learned_potential_A": [[4.75, 7.03, 6.79], [0.14, 1.07, 7.15], [0.07, 5.91, 7.87], [2.41, 7.28, 8.38], [6.12, 0.06, 8.17], [4.87, 1.55, 8.65], [7.18, 3.29, 8.97], [2.46, 4.73, 9.2], [4.92, 6.19, 9.27], [7.25, 0.45, 9.77], [2.41, 2.18, 9.85], [4.91, 3.66, 10.41], [1.2, 3.68, 10.33], [0.05, 5.21, 10.82], [2.44, 6.92, 11.04], [4.85, 1.09, 11.42], [0.04, 2.61, 11.54], [2.48, 4.05, 11.8], [4.88, 5.83, 12.12], [7.3, 0.03, 12.49], [3.65, 0.0, 12.55], [2.43, 1.5, 12.92], [4.87, 3.24, 13.16], [0.01, 4.75, 13.54], [2.43, 6.23, 13.64], [4.89, 0.42, 14.03], [0.01, 2.16, 14.26], [2.44, 3.66, 14.65], [6.1, 3.66, 14.65], [4.87, 5.16, 15.04], [7.31, 6.9, 15.27], [2.45, 1.09, 15.66], [4.87, 2.57, 15.76], [0.01, 4.08, 16.14], [2.45, 5.82, 16.38], [4.88, 0.0, 16.76], [1.22, 0.0, 16.76], [7.31, 1.5, 17.15], [2.43, 3.24, 17.38], [4.89, 4.75, 17.77], [7.31, 6.23, 17.87], [2.45, 0.42, 18.26], [4.89, 2.16, 18.49], [7.32, 3.66, 18.88], [3.66, 3.66, 18.88], [2.43, 5.16, 19.26], [4.87, 6.9, 19.49], [0.01, 1.09, 19.88], [2.43, 2.57, 19.98], [4.89, 4.08, 20.37], [0.01, 5.81, 20.64], [2.44, 7.31, 20.97], [6.1, 0.0, 20.97], [4.88, 1.49, 21.4], [7.28, 3.27, 21.76], [2.41, 4.73, 22.02], [4.91, 6.24, 22.13], [7.31, 0.41, 22.49], [2.41, 2.1, 22.71], [4.86, 3.68, 23.05], [1.26, 3.63, 23.21], [0.06, 5.12, 23.74], [2.49, 6.92, 23.78], [4.83, 1.16, 24.25], [0.05, 2.58, 24.38], [2.62, 3.98, 24.57], [4.91, 5.77, 24.93], [0.06, 0.04, 25.14], [3.67, 7.28, 25.33], [2.43, 1.39, 25.85], [2.4, 6.11, 26.3], [5.12, 0.35, 26.66], [1.77, 2.13, 45.05], [3.43, 3.9, 44.24], [1.66, 3.92, 42.92], [3.49, 2.09, 42.91], [1.65, 2.09, 41.6], [3.52, 3.92, 40.73], [1.69, 2.09, 38.78], [3.52, 3.92, 37.93], [1.69, 3.92, 36.6], [3.52, 2.09, 36.6], [1.69, 2.09, 35.27], [3.52, 3.92, 34.42], [1.68, 2.16, 32.51], [3.46, 3.93, 31.62], [1.68, 3.91, 30.31], [3.5, 2.1, 30.3], [1.7, 2.05, 28.95], [3.68, 3.9, 28.19], [5.43, 2.13, 45.05], [7.09, 3.9, 44.24], [5.32, 3.92, 42.92], [7.15, 2.09, 42.91], [5.31, 2.09, 41.6], [7.17, 3.92, 40.73], [5.35, 2.09, 38.78], [7.18, 3.92, 37.93], [5.35, 3.92, 36.6], [7.18, 2.09, 36.6], [5.35, 2.09, 35.27], [7.18, 3.92, 34.42], [5.33, 2.02, 32.5], [7.2, 3.92, 31.58], [5.33, 3.92, 30.31], [7.16, 2.09, 30.25], [5.3, 2.15, 28.95], [6.93, 3.99, 28.11], [1.77, 5.79, 45.05], [3.43, 0.24, 44.24], [1.66, 0.26, 42.92], [3.49, 5.75, 42.91], [1.65, 5.75, 41.6], [3.52, 0.26, 40.73], [1.69, 5.75, 38.78], [3.52, 0.26, 37.93], [1.69, 0.26, 36.6], [3.52, 5.75, 36.6], [1.69, 5.75, 35.27], [3.52, 0.26, 34.42], [1.68, 5.67, 32.5], [3.53, 0.26, 31.59], [1.65, 0.27, 30.31], [3.51, 5.74, 30.31], [1.71, 5.79, 28.94], [3.25, 0.29, 28.31], [5.43, 5.79, 45.05], [7.09, 0.24, 44.24], [5.32, 0.26, 42.92], [7.15, 5.75, 42.91], [5.31, 5.75, 41.6], [7.17, 0.26, 40.73], [5.35, 5.75, 38.78], [7.18, 0.26, 37.93], [5.35, 0.26, 36.6], [7.18, 5.75, 36.6], [5.35, 5.75, 35.27], [7.18, 0.26, 34.42], [5.32, 5.83, 32.5], [7.12, 0.26, 31.58], [5.33, 0.27, 30.25], [7.15, 5.76, 30.27], [5.33, 5.67, 28.95], [0.21, 0.21, 27.93]], "relaxed_positions_A": [[4.75, 7.03, 6.79], [0.14, 1.07, 7.15], [0.07, 5.91, 7.87], [2.41, 7.28, 8.38], [6.12, 0.06, 8.17], [4.87, 1.55, 8.65], [7.18, 3.29, 8.97], [2.46, 4.73, 9.2], [4.92, 6.19, 9.27], [7.25, 0.45, 9.77], [2.41, 2.18, 9.85], [4.91, 3.66, 10.41], [1.2, 3.68, 10.33], [0.05, 5.21, 10.82], [2.44, 6.92, 11.04], [4.85, 1.09, 11.42], [0.04, 2.61, 11.54], [2.48, 4.05, 11.8], [4.88, 5.83, 12.12], [7.3, 0.03, 12.49], [3.65, 0.0, 12.55], [2.43, 1.5, 12.92], [4.87, 3.24, 13.16], [0.01, 4.75, 13.54], [2.43, 6.23, 13.64], [4.89, 0.42, 14.03], [0.01, 2.16, 14.26], [2.44, 3.66, 14.65], [6.1, 3.66, 14.65], [4.87, 5.16, 15.04], [7.31, 6.9, 15.27], [2.45, 1.09, 15.66], [4.87, 2.57, 15.76], [0.01, 4.08, 16.14], [2.45, 5.82, 16.38], [4.88, 0.0, 16.76], [1.22, 0.0, 16.76], [7.31, 1.5, 17.15], [2.43, 3.24, 17.38], [4.89, 4.75, 17.77], [7.31, 6.23, 17.87], [2.45, 0.42, 18.26], [4.89, 2.16, 18.49], [7.32, 3.66, 18.88], [3.66, 3.66, 18.88], [2.43, 5.16, 19.26], [4.87, 6.9, 19.49], [0.01, 1.09, 19.88], [2.43, 2.57, 19.98], [4.89, 4.08, 20.37], [-0.0, 5.82, 20.61], [2.44, 7.3, 21.02], [6.1, 0.0, 20.98], [4.88, 1.5, 21.38], [7.28, 3.28, 21.72], [2.4, 4.73, 21.99], [4.9, 6.23, 22.11], [7.32, 0.41, 22.48], [2.4, 2.11, 22.68], [4.86, 3.67, 23.09], [1.25, 3.64, 23.19], [0.04, 5.13, 23.69], [2.5, 6.92, 23.74], [4.8, 1.16, 24.18], [0.02, 2.57, 24.33], [2.6, 3.99, 24.54], [4.9, 5.78, 24.89], [0.06, 0.04, 25.18], [3.66, 7.29, 25.32], [2.4, 1.41, 25.77], [2.36, 6.12, 26.24], [5.13, 0.38, 26.59], [1.75, 2.13, 45.02], [3.41, 3.9, 44.21], [1.63, 3.92, 42.89], [3.47, 2.09, 42.88], [1.63, 2.09, 41.57], [3.49, 3.92, 40.7], [1.67, 2.09, 38.75], [3.5, 3.92, 37.9], [1.67, 3.92, 36.57], [3.5, 2.09, 36.57], [1.67, 2.09, 35.24], [3.5, 3.92, 34.39], [1.67, 2.14, 32.44], [3.47, 3.92, 31.61], [1.68, 3.91, 30.28], [3.51, 2.1, 30.27], [1.71, 2.06, 28.94], [3.65, 3.9, 28.18], [5.41, 2.13, 45.02], [7.07, 3.9, 44.21], [5.29, 3.92, 42.89], [7.13, 2.09, 42.88], [5.29, 2.09, 41.57], [7.15, 3.92, 40.7], [5.33, 2.09, 38.75], [7.16, 3.92, 37.9], [5.33, 3.92, 36.57], [7.16, 2.09, 36.57], [5.33, 2.09, 35.24], [7.16, 3.92, 34.39], [5.32, 2.03, 32.43], [7.2, 3.92, 31.58], [5.33, 3.92, 30.28], [7.16, 2.09, 30.23], [5.31, 2.15, 28.94], [6.98, 3.97, 28.09], [1.75, 5.79, 45.02], [3.41, 0.24, 44.21], [1.63, 0.26, 42.89], [3.47, 5.75, 42.88], [1.63, 5.75, 41.57], [3.49, 0.26, 40.7], [1.67, 5.75, 38.75], [3.5, 0.26, 37.9], [1.67, 0.26, 36.57], [3.5, 5.75, 36.57], [1.67, 5.75, 35.24], [3.5, 0.26, 34.39], [1.68, 5.69, 32.44], [3.53, 0.26, 31.58], [1.66, 0.26, 30.27], [3.51, 5.74, 30.28], [1.71, 5.78, 28.93], [3.26, 0.29, 28.25], [5.41, 5.79, 45.02], [7.07, 0.24, 44.21], [5.29, 0.26, 42.89], [7.13, 5.75, 42.88], [5.29, 5.75, 41.57], [7.15, 0.26, 40.7], [5.33, 5.75, 38.75], [7.16, 0.26, 37.9], [5.33, 0.26, 36.57], [7.16, 5.75, 36.57], [5.33, 5.75, 35.24], [7.16, 0.26, 34.39], [5.32, 5.81, 32.44], [7.13, 0.26, 31.57], [5.34, 0.26, 30.23], [7.15, 5.75, 30.25], [5.33, 5.69, 28.95], [0.17, 0.2, 27.9]], "largest_force_eV_per_A": 0.088}, "notes_on_the_results": {"warnings": ["BaSnF₆'s bare levels, and so the dipole, are those of its partly filled plane, and may be far from a real surface's. So may the line-up, where the crystals hardly bond.", "The comparison with measurements had no search of the whole zone, and took every spin–orbit shift from r²SCAN, so it doesn't test how the edges of BiOF are found here."]}, "run_times": ["structure search with the learned potential PET-MAD and D3 (144 atoms): 494 s on 16 vCPUs (AMD EPYC).", "r²SCAN+rVV10 potentials and edges of a bulk crystal in our DFT code, 2 runs (6 to 8 atoms): 4 to 6 s each on 16 vCPUs (AMD EPYC).", "HSE06 band edges of a bulk crystal in our DFT code, 2 runs (6 to 8 atoms): 6 to 8 s each on 16 vCPUs (AMD EPYC).", "r²SCAN+rVV10 relaxation of a slab in our DFT code, 3 runs (72 to 144 atoms): 32 to 225 s each on 16 vCPUs (AMD EPYC).", "r²SCAN+rVV10 single point of a slab in our DFT code, 3 runs (72 to 144 atoms): 33 to 142 s each on 16 vCPUs (AMD EPYC).", "HSE06 band edges of BaSnF₆, at listed points and over the zone, in our DFT code (8 atoms): 15 s on 16 vCPUs (AMD EPYC).", "HSE06 band edges of BiOF, at listed points and over the zone, in our DFT code (6 atoms): 12 s on 16 vCPUs (AMD EPYC).", "HSE06 band edges of BiOF over the zone, without and with spin–orbit coupling, each started from r²SCAN, in our DFT code (6 atoms): 38 s on 16 vCPUs (Intel Xeon)."]}